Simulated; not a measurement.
{"formula": "BaLaPd2", "space_group": "P2_1/m", "property": "Bader charges", "method": {"name": "r²SCAN, with Bader's analysis of the density", "program": "our DFT code", "known_error": "In our tests on over 100 crystals, our DFT code's and VASP's mean charges of an element differed by 0.01 e in the median, and by about 0.3 e at most, in perchlorates, where our DFT code's match a calculation with all the electrons."}, "notes": ["A Bader charge is not an oxidation state: in a salt it's usually smaller, and in an alloy it also counts how the atoms share the space.", "Our own script averages the atoms' charges, and gives any maximum of the density on a bond between two like atoms of a non-metal or metalloid to those atoms.", "Electrons between the atoms, as in an electride, count as an atom's unless the density has a maximum there."], "caution": "The crystal's structure or ground state is in some doubt; see the notes after the results.", "values": {"mean_charges_e": {"Ba": 1.12, "La": 1.41, "Pd": -1.26}, "mean_basin_volumes_Å3": {"Ba": 29.1, "La": 23.8, "Pd": 30.0}}, "structure": {"cell": {"a": 6.105, "b": 4.649, "c": 8.414, "beta": 109.17}, "sites": [["Ba", "2e", 0.2315, 0.25, 0.4308], ["La", "2e", 0.2279, 0.25, 0.9354], ["Pd", "2e", 0.6484, 0.25, 0.2504], ["Pd", "2e", 0.678, 0.25, 0.8269]], "relaxed_in": "r²SCAN", "starting_structure": "a guess, made by putting other elements into another crystal's structure, and relaxing or resizing it with learned potentials"}, "ground_state": {"method": "r²SCAN", "program": "our DFT code", "energy_above_hull_meV_per_atom": 0, "magnetic_order": "none"}, "notes_on_the_results": {"notes": ["The remaining notes are on the crystal's structure and ground state.", "Learned potentials relaxed some other structures of this formula and put them higher, and DFT didn't calculate them, so one may still be lower."]}, "run_times": {"this_property": ["Our DFT code, r²SCAN single point with Bader charges (8 atoms, 420 k-points): 14 s on 16 vCPUs (AMD EPYC)."]}}